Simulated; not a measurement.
{"formula": "AgNb2F12", "space_group": "P-1", "property": "phonon spectrum", "method": {"name": "harmonic phonons by finite displacements in r²SCAN+rVV10", "program": "The DFT code for the forces and phonopy 4.13 for the interpolation, with our own scripts for the force constants and sums", "known_error": "In our tests of r²SCAN on magnetic insulators, mostly with a U, the highest optical frequency at Γ, without any longitudinal shift, was typically 1% from the measured one and at worst 35% (17 crystals), and the entropy, which lacks the spins' part, up to 22% too low (4)."}, "notes": ["The force constants are from frozen waves at 8 distinct wavevectors, on a superlattice that is at least 9 Å across. One further wave was calculated apart, and the interpolation doesn't use it.", "The LO–TO splitting is from Born charges and ε∞ found by perturbation theory with PBEsol+U, on the crystal as relaxed in PBEsol+U, with a U of 5 eV on Ag, so the longitudinal modes and the highest frequency are less sure than the rest.", "The optical frequencies at Γ are without the shift of the longitudinal modes.", "The sums over the modes are given whether or not the crystal survives to each temperature, and leave out anharmonicity, thermal expansion and the spins' part.", "An instability between the calculated wavevectors could be missed, as could a weak one to a uniform strain.", "The Debye temperature is that of a Debye spectrum with the same mean frequency, and can lie far from the usual one, which rests on the sound waves.", "The dispersion's lines are in the reciprocal axes of the conventional cell, and run from Γ up to the wave that doubles the primitive cell. A point with * is interpolated, which is least sure for the lowest branches, and can make a real mode imaginary. At ζ = 0 the longitudinal modes have their shift for that direction. On a superlattice under 10 Å across, a low mode with * can be off by half or more, as one was in our test of HfVGe. Here the interpolation may well make the lowest modes too soft.", "Wavevectors q are in the reciprocal axes of the conventional cell.", "The remaining notes are on the crystal's structure and ground state.", "Without a U, the gap in r²SCAN+rVV10 of a compound with moments on an open d shell can be several times too narrow.", "r²SCAN+rVV10 can choose the wrong magnetic order, or give one to a crystal that really has none."], "caution": "Some of these results are doubtful; see the notes after them.", "values": {"has_imaginary_modes": false, "highest_frequency_cm-1": 750, "optical_frequencies_at_gamma_cm-1": [56, 68, 74, 80, 84, 100, 100, 104, 108, 129, 132, 139, 153, 157, 160, 175, 184, 195, 206, 211, 225, 241, 244, 246, 266, 275, 300, 323, 326, 350, 380, 450, 497, 517, 596, 633, 664, 671, 679, 684, 713, 735], "highest_longitudinal_frequency_at_gamma_cm-1": 750, "frequencies_at_zone_boundary_cm-1": {"q = (0, 0, 1/2)": [26, 31, 42, 46, 55, 58, 86, 89, 96, 103, 110, 113, 120, 129, 141, 154, 156, 163, 178, 188, 199, 216, 223, 230, 240, 240, 252, 269, 275, 301, 326, 330, 350, 380, 450, 517, 533, 631, 631, 672, 673, 679, 686, 736, 746], "q = (1/2, 0, 1/2)": [32, 40, 52, 57, 57, 74, 83, 85, 90, 97, 99, 109, 129, 140, 142, 154, 162, 164, 174, 196, 207, 207, 220, 226, 230, 239, 259, 262, 266, 290, 318, 322, 364, 382, 450, 490, 552, 616, 637, 674, 680, 687, 706, 722, 729], "q = (1/2, 0, 0)": [35, 45, 57, 59, 69, 70, 71, 82, 87, 94, 106, 107, 122, 140, 147, 150, 161, 165, 177, 194, 203, 216, 222, 223, 234, 244, 249, 260, 269, 292, 318, 322, 364, 382, 450, 490, 554, 616, 636, 675, 683, 695, 710, 718, 719], "q = (0, 1/2, 1/2)": [41, 52, 52, 56, 69, 76, 81, 89, 99, 102, 105, 113, 131, 134, 140, 146, 158, 161, 180, 189, 207, 217, 218, 230, 234, 240, 242, 268, 272, 292, 317, 331, 359, 453, 453, 486, 531, 603, 620, 667, 683, 704, 713, 715, 732], "q = (0, 1/2, 0)": [42, 50, 54, 60, 67, 72, 81, 93, 94, 107, 108, 120, 121, 123, 142, 149, 157, 160, 183, 198, 205, 206, 216, 229, 234, 243, 248, 260, 276, 292, 317, 332, 359, 436, 452, 499, 527, 610, 612, 667, 684, 691, 708, 718, 748], "q = (1/2, 1/2, 0)": [45, 57, 58, 64, 71, 77, 79, 88, 94, 104, 113, 118, 120, 132, 144, 155, 158, 164, 178, 181, 198, 212, 224, 228, 235, 242, 252, 265, 268, 290, 320, 332, 357, 448, 453, 490, 520, 615, 623, 668, 671, 712, 714, 715, 719], "q = (1/2, 1/2, 1/2)": [49, 51, 60, 72, 75, 79, 80, 81, 90, 101, 111, 118, 128, 134, 138, 148, 162, 162, 178, 184, 202, 208, 224, 230, 240, 244, 247, 252, 275, 291, 321, 332, 357, 443, 454, 493, 519, 610, 626, 667, 672, 708, 710, 717, 722]}, "dispersion_cm-1": {"(ζ, 0, 0)": {"ζ = 0": [0, 0, 0, 56, 68, 74, 80, 84, 100, 101, 108, 110, 129, 135, 140, 153, 157, 161, 177, 184, 196, 206, 217, 226, 241, 245, 246, 267, 275, 300, 324, 326, 355, 380, 451, 510, 517, 626, 633, 671, 679, 683, 713, 730, 735], "ζ = 1/4*": [13, 33, 40, 59, 63, 72, 74, 83, 87, 91, 106, 117, 128, 135, 144, 152, 158, 162, 179, 187, 198, 209, 218, 223, 238, 244, 249, 263, 273, 295, 317, 327, 360, 382, 450, 493, 542, 621, 638, 674, 682, 685, 715, 717, 730], "ζ = 1/2": [35, 45, 57, 59, 69, 70, 71, 82, 87, 94, 106, 107, 122, 140, 147, 150, 161, 165, 177, 194, 203, 216, 222, 223, 234, 244, 249, 260, 269, 292, 318, 322, 364, 382, 450, 490, 554, 616, 636, 675, 683, 695, 710, 718, 719]}, "(0, ζ, 0)": {"ζ = 0": [0, 0, 0, 56, 68, 74, 81, 84, 100, 101, 105, 108, 129, 135, 139, 153, 157, 164, 175, 184, 206, 210, 218, 228, 241, 246, 247, 268, 275, 300, 323, 326, 350, 380, 492, 510, 517, 610, 633, 668, 671, 679, 711, 735, 746], "ζ = 1/4*": [24, 33, 54, 61, 64, 68, 80, 90, 95, 96, 110, 115, 127, 130, 141, 155, 158, 161, 176, 197, 203, 210, 214, 228, 237, 245, 247, 264, 276, 296, 321, 329, 353, 403, 477, 502, 524, 609, 625, 667, 679, 684, 710, 725, 747], "ζ = 1/2": [42, 50, 54, 60, 67, 72, 81, 93, 94, 107, 108, 120, 121, 123, 142, 149, 157, 160, 183, 198, 205, 206, 216, 229, 234, 243, 248, 260, 276, 292, 317, 332, 359, 436, 452, 499, 527, 610, 612, 667, 684, 691, 708, 718, 748]}, "(0, 0, ζ)": {"ζ = 0": [0, 0, 0, 56, 68, 75, 80, 84, 100, 100, 104, 108, 129, 132, 144, 153, 157, 160, 177, 184, 200, 206, 225, 240, 241, 244, 246, 266, 275, 300, 326, 328, 350, 380, 451, 517, 533, 631, 633, 671, 673, 679, 686, 735, 744], "ζ = 1/4*": [15, 19, 28, 50, 62, 68, 83, 91, 93, 100, 110, 111, 124, 131, 142, 153, 155, 164, 177, 188, 198, 211, 224, 235, 240, 242, 250, 268, 275, 301, 326, 329, 350, 380, 451, 517, 533, 631, 632, 672, 673, 679, 686, 736, 745], "ζ = 1/2": [26, 31, 42, 46, 55, 58, 86, 89, 96, 103, 110, 113, 120, 129, 141, 154, 156, 163, 178, 188, 199, 216, 223, 230, 240, 240, 252, 269, 275, 301, 326, 330, 350, 380, 450, 517, 533, 631, 631, 672, 673, 679, 686, 736, 746]}}, "density_of_states": {"bin_width_cm-1": 40, "percent_of_modes": [2, 12, 12, 11, 8, 10, 9, 4, 4, 1, 1, 3, 2, 2, 0, 4, 4, 7, 3]}, "mean_frequency_cm-1": 287, "mean_frequency_by_element_cm-1": {"Ag": 148, "Nb": 261, "F": 303}, "debye_temperature_of_the_mean_frequency_K": 550, "widest_gap_cm-1": 39, "branch_groups": [{"branches": 29, "range_cm-1": [0, 277], "kinetic_energy_percent": {"F": 76, "Nb": 15}}, {"branches": 1, "range_cm-1": [290, 301], "kinetic_energy_percent": {"F": 94}}, {"branches": 2, "range_cm-1": [315, 337], "kinetic_energy_percent": {"F": 85}}, {"branches": 1, "range_cm-1": [350, 364], "kinetic_energy_percent": {"F": 79, "Ag": 15}}, {"branches": 4, "range_cm-1": [380, 557], "kinetic_energy_percent": {"F": 94}}, {"branches": 8, "range_cm-1": [596, 750], "kinetic_energy_percent": {"F": 84, "Nb": 16}}], "zero_point_energy_meV_per_atom": 53.4, "vibrational_free_energy_meV_per_atom": {"50 K": 53, "100 K": 49, "200 K": 34, "298 K": 9, "600 K": -103, "1000 K": -309}, "vibrational_entropy_J_per_K_mol_atoms": {"50 K": 3.7, "100 K": 9.7, "200 K": 19.9, "298 K": 27.5, "600 K": 43.1, "1000 K": 55.3}, "isochoric_heat_capacity_J_per_K_mol_atoms": {"50 K": 5.9, "100 K": 11.6, "200 K": 17.6, "298 K": 20.5, "600 K": 23.5, "1000 K": 24.4}, "isochoric_specific_heat_at_298_K_J_per_g_K": 0.589, "mean_on_site_force_constant_N_per_m": {"Ag": 214, "Nb": 691, "F": 155}, "rms_displacement_along_one_axis_at_298_K_Å": null, "rms_displacement_along_one_axis_at_0_K_Å": null, "rms_displacement_by_axis_at_298_K_Å": null}, "structure": {"cell": {"a": 4.973, "b": 5.422, "c": 8.81, "alpha": 76.46, "beta": 88.35, "gamma": 65.26}, "sites": [["Ag", "1a", 0, 0, 0], ["Nb", "2i", 0.2326, 0.5262, 0.7211], ["F", "2i", 0.1677, 0.2449, 0.2736], ["F", "2i", 0.1807, 0.2804, 0.6239], ["F", "2i", 0.1997, 0.2779, 0.9244], ["F", "2i", 0.2873, 0.7415, 0.8659], ["F", "2i", 0.2954, 0.7512, 0.5453], ["F", "2i", 0.3526, 0.6892, 0.2254]], "relaxed_in": "r²SCAN+rVV10", "starting_structure": "a guess, made by putting other elements into another crystal's structure, and relaxing or resizing it with learned potentials"}, "ground_state": {"method": "r²SCAN+rVV10", "program": "dft", "energy_above_hull_meV_per_atom": 0, "magnetic_order": "ferromagnetic", "kind_of_order_is_decided_in_this_method": false}, "notes_on_the_results": {"notes": ["No mode is imaginary at the wavevectors that were calculated. Between them the interpolation dips to 31i cm⁻¹ in a few modes, which is probably its own error. Calculated directly at q = (1/3, 1/6, 0), where it gave 29i, the lowest mode is 29 cm⁻¹. At its other dips, calculated directly, the lowest mode is 14 cm⁻¹ at q = (0, 1/5, 1/5). The interpolation dips at q = (1/6, 0, 1/3) too, where there is no direct result.", "The zone's boundary is listed only where a wave doubles the cell. The softest mode there has 42% of its kinetic energy on F, 33% on Nb and 25% on Ag, and moves the atoms mostly along b.", "The displacements are unsettled and may be far off, and the sums at 50 to 200 K are less sure than the rest, since they rest on the longest waves, which the interpolation makes too soft.", "The forces are those of its calculated ferromagnetic order at 0 K.", "The remaining notes are on the crystal's structure and ground state.", "The magnetic order is undecided, since the lowest states are too close to rank with confidence."]}, "run_times": {"this_property": ["r²SCAN+rVV10 single point, 265 runs (spin-polarised): from 17 s (15 atoms, 144 k-points) to 4.4 min (90 atoms, 24 k-points) on 16 vCPUs, summing to 4.4 h.", "PBEsol+U single point, 4 runs (15 atoms, spin-polarised): from 9 s (24 k-points, light settings) to 17 s (48 k-points) on 4 vCPUs (AMD EPYC), summing to 49 s.", "PBEsol+U search for the lowest filling of the orbitals, 2 runs (15 atoms, spin-polarised, light settings): 7 s (12 k-points) and 18 s (18 k-points) on 4 vCPUs (AMD EPYC).", "PBEsol+U relaxation, 3 runs (15 atoms, spin-polarised): from 11 s (48 k-points, 2 steps) to 24 s (168 k-points, 2 steps) on 16 vCPUs (AMD EPYC), summing to 58 s.", "PBEsol+U single point with band energies, 2 runs (15 atoms, 168 k-points, spin-polarised): 15 s (bands at 145 k-points) and 26 s (bands at 75 k-points) on 16 vCPUs (AMD EPYC).", "PBEsol+U DFPT permittivity and Born charges with their ground state (15 atoms, 75 k-points, further k-points of its own for the field's response, spin-polarised): 49 s on 16 vCPUs (AMD EPYC).", "phonopy, phonon spectrum and thermal properties from given force constants (15 atoms): 8 s on 4 vCPUs (AMD EPYC).", "phonopy, phonon density of states from given force constants (15 atoms): 6 s on 4 vCPUs (AMD EPYC).", "phonopy, phonon dispersion from given force constants (15 atoms): 3 s on 4 vCPUs (AMD EPYC).", "Together these used 70 vCPU-hours."]}}